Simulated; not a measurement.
{"series": "Selective deposition: each precursor on a layer of Hacac [acetylacetone (enol)] on Cu₂O(100) with 5.6 bridging OH per nm² (a model of copper's native oxide)", "what_changes": "the precursor", "about": "These values are gathered from the members' own records, and the series may have further members that aren't given here. A pair of members is compared in the methods that have both. The methods disagree on it if two put it in opposite orders, each by more than any stated margin, and it's otherwise too close to tell if one is within that margin. Signs are counted likewise. A percentage is null where the mean size is within the margin. Agreement between methods doesn't show that they're right.", "quantities": [{"quantity": "the whole precursor's adsorption energy on the full layer, in eV", "methods_and_checks": ["Plane-wave PAW DFT on slabs in the DFT code. Learned potentials proposed the structures, r²SCAN+rVV10 converged them, and any other method is a single point on those. Energies have no zero-point terms. Each member has the fastest of its searched reactions, by transition-state theory at 250 °C and 10 Pa, so the sort can change along the series. A product can fall back until its by-product leaves, or until a further step uses it up, which is assumed to take a second. An H atom that splits off an arriving molecule on a metal is assumed not to return. The layer is one packing in a small periodic cell, on an ideal slab, and a missing molecule repeats in every cell. A real layer has a range of gaps, and boundaries and dirt, and can spread aside to make room. A co-reactant can also change it, as by hydrolysing a silane's remaining ligands. So these numbers don't say whether a real film grows. No barrier in a layer has been checked against a measurement. Forty cases on layers were searched again, from another seed and with twice the effort. In r²SCAN+rVV10, 76 bound states moved by 0.06 eV on average (5% of the binding), and three were lower by 0.2 to 0.9 eV. 126 reactions' tops moved by 0.15 eV (13% of their mean distance from the gas's level): 12 were lower by 0.2 to 1.3 eV, and 14 higher by 0.2 to 1.0. So the fastest rate at 250 °C moved over a hundredfold on 17 of 75 faces. Both searches share their potentials and their rules for sites, and can miss the same path. These are calculated steps on ideal slabs, and no forecast of whether or where a film grows, even where the methods agree. A rule that we built on such steps called 22 of 50 published cases of selective deposition rightly (44%), where always saying “no selectivity” gets 25."], "members": [{"member": "Hf(NMe₂)₄ [tetrakis(dimethylamido)hafnium]", "r²SCAN+rVV10": -0.62, "rev-vdW-DF2": -0.51, "optB88-vdW": -0.79}, {"member": "HfCl₄ [hafnium tetrachloride]", "r²SCAN+rVV10": -0.33, "rev-vdW-DF2": -0.29, "optB88-vdW": -0.45, "HSE06-D3(BJ)": -0.44}, {"member": "MoCl₅ [molybdenum pentachloride]", "note": "It's held by a transfer of charge, with no bond, and so this depends on its coverage.", "r²SCAN+rVV10": -1.83, "rev-vdW-DF2": -1.38, "optB88-vdW": -1.62, "HSE06-D3(BJ)": -1.6}, {"member": "Ru(EtCp)₂ [bis(ethylcyclopentadienyl)ruthenium]", "r²SCAN+rVV10": -0.64, "rev-vdW-DF2": -0.55, "optB88-vdW": -0.83, "HSE06-D3(BJ)": -0.69}, {"member": "Ru(tmm)(CO)₃ [tricarbonyl(trimethylenemethane)ruthenium]", "r²SCAN+rVV10": -0.42, "rev-vdW-DF2": -0.35, "optB88-vdW": -0.56, "HSE06-D3(BJ)": -0.44}]}, {"quantity": "the energy of the fastest reaction's top on the full layer, from the reactants, in eV", "methods_and_checks": ["Plane-wave PAW DFT on slabs in the DFT code. Learned potentials proposed the structures, r²SCAN+rVV10 converged them, and any other method is a single point on those. Energies have no zero-point terms. Each member has the fastest of its searched reactions, by transition-state theory at 250 °C and 10 Pa, so the sort can change along the series. A product can fall back until its by-product leaves, or until a further step uses it up, which is assumed to take a second. An H atom that splits off an arriving molecule on a metal is assumed not to return. The layer is one packing in a small periodic cell, on an ideal slab, and a missing molecule repeats in every cell. A real layer has a range of gaps, and boundaries and dirt, and can spread aside to make room. A co-reactant can also change it, as by hydrolysing a silane's remaining ligands. So these numbers don't say whether a real film grows. No barrier in a layer has been checked against a measurement. Forty cases on layers were searched again, from another seed and with twice the effort. In r²SCAN+rVV10, 76 bound states moved by 0.06 eV on average (5% of the binding), and three were lower by 0.2 to 0.9 eV. 126 reactions' tops moved by 0.15 eV (13% of their mean distance from the gas's level): 12 were lower by 0.2 to 1.3 eV, and 14 higher by 0.2 to 1.0. So the fastest rate at 250 °C moved over a hundredfold on 17 of 75 faces. Both searches share their potentials and their rules for sites, and can miss the same path. These are calculated steps on ideal slabs, and no forecast of whether or where a film grows, even where the methods agree. A rule that we built on such steps called 22 of 50 published cases of selective deposition rightly (44%), where always saying “no selectivity” gets 25."], "members": [{"member": "Hf(NMe₂)₄ [tetrakis(dimethylamido)hafnium]", "note": "O–H* + Hf(NMe₂)₄ → O–Hf(NMe₂)₃* + HNMe₂. Somewhere on its path other bonds changed too, or an inhibitor was pushed up.", "r²SCAN+rVV10": 1.47, "rev-vdW-DF2": 2.01, "optB88-vdW": 1.63, "HSE06-D3(BJ)": 1.86}, {"member": "HfCl₄ [hafnium tetrachloride]", "note": "[C₅H₇O₂]* + HfCl₄ → Cl* + [C₅H₇O₂]HfCl₃*, where the inhibitor's group is in square brackets. Its top is a constrained structure, and no saddle. Its product has no bond to the surface, and may desorb. Somewhere on its path other bonds changed too, or an inhibitor was pushed up.", "r²SCAN+rVV10": -0.07, "rev-vdW-DF2": 0.18, "optB88-vdW": -0.05, "HSE06-D3(BJ)": 0.01}, {"member": "MoCl₅ [molybdenum pentachloride]", "note": "O–H* + MoCl₅ → O–MoCl₄* + HCl. Somewhere on its path other bonds changed too, or an inhibitor was pushed up.", "r²SCAN+rVV10": -0.39, "rev-vdW-DF2": 0.56, "optB88-vdW": 0.27, "HSE06-D3(BJ)": 0.09}, {"member": "Ru(EtCp)₂ [bis(ethylcyclopentadienyl)ruthenium]", "note": "Ru(EtCp)₂ → C₁₄H₁₇Ru* + H*, by C–H scission, and then H₂O leaves to the gas.", "r²SCAN+rVV10": 2.2, "rev-vdW-DF2": 2.42, "optB88-vdW": 2.11, "HSE06-D3(BJ)": 2.22}, {"member": "Ru(tmm)(CO)₃ [tricarbonyl(trimethylenemethane)ruthenium]", "note": "[C₅H₇O₂]* + Ru(tmm)(CO)₃ → [C₅H₇O₂]Ru(tmm)(CO)₂* + CO, where the inhibitor's group is in square brackets.", "r²SCAN+rVV10": 1.77, "rev-vdW-DF2": 1.81, "optB88-vdW": 1.59, "HSE06-D3(BJ)": 1.81}], "agreement": {"margin": 0.1, "all methods": {"on_each_member's_sign": {"agree": 3, "disagree": 1, "too_close_to_tell": 1}, "on_each_pair's_order": {"agree": 8, "disagree": 2}}, "rev-vdW-DF2 against r²SCAN+rVV10": {"on_each_member's_sign": {"agree": 3, "disagree": 1, "too_close_to_tell": 1}, "on_each_pair's_order": {"agree": 8, "disagree": 2}, "mean_difference": 0.4, "mean_absolute_difference_as_percent_of_the_mean_size": 33.9, "mean_absolute_difference_in_changes_between_members_as_percent_of_their_mean_size": 30.5}, "optB88-vdW against r²SCAN+rVV10": {"on_each_member's_sign": {"agree": 3, "disagree": 1, "too_close_to_tell": 1}, "on_each_pair's_order": {"agree": 8, "disagree": 1, "too_close_to_tell": 1}, "mean_difference": 0.114, "mean_absolute_difference_as_percent_of_the_mean_size": 18.8, "mean_absolute_difference_in_changes_between_members_as_percent_of_their_mean_size": 27.5}, "HSE06-D3(BJ) against r²SCAN+rVV10": {"on_each_member's_sign": {"agree": 3, "disagree": 0, "too_close_to_tell": 2}, "on_each_pair's_order": {"agree": 8, "disagree": 0, "too_close_to_tell": 2}, "mean_difference": 0.202, "mean_absolute_difference_as_percent_of_the_mean_size": 17.1, "mean_absolute_difference_in_changes_between_members_as_percent_of_their_mean_size": 18.1}}}, {"quantity": "the whole precursor's adsorption energy on the layer with one molecule missing, in eV", "methods_and_checks": ["Plane-wave PAW DFT on slabs in the DFT code. Learned potentials proposed the structures, r²SCAN+rVV10 converged them, and any other method is a single point on those. Energies have no zero-point terms. Each member has the fastest of its searched reactions, by transition-state theory at 250 °C and 10 Pa, so the sort can change along the series. A product can fall back until its by-product leaves, or until a further step uses it up, which is assumed to take a second. An H atom that splits off an arriving molecule on a metal is assumed not to return. The layer is one packing in a small periodic cell, on an ideal slab, and a missing molecule repeats in every cell. A real layer has a range of gaps, and boundaries and dirt, and can spread aside to make room. A co-reactant can also change it, as by hydrolysing a silane's remaining ligands. So these numbers don't say whether a real film grows. No barrier in a layer has been checked against a measurement. Forty cases on layers were searched again, from another seed and with twice the effort. In r²SCAN+rVV10, 76 bound states moved by 0.06 eV on average (5% of the binding), and three were lower by 0.2 to 0.9 eV. 126 reactions' tops moved by 0.15 eV (13% of their mean distance from the gas's level): 12 were lower by 0.2 to 1.3 eV, and 14 higher by 0.2 to 1.0. So the fastest rate at 250 °C moved over a hundredfold on 17 of 75 faces. Both searches share their potentials and their rules for sites, and can miss the same path. These are calculated steps on ideal slabs, and no forecast of whether or where a film grows, even where the methods agree. A rule that we built on such steps called 22 of 50 published cases of selective deposition rightly (44%), where always saying “no selectivity” gets 25."], "members": [{"member": "Hf(NMe₂)₄ [tetrakis(dimethylamido)hafnium]", "r²SCAN+rVV10": -1.03, "rev-vdW-DF2": -0.89, "optB88-vdW": -1.27, "HSE06-D3(BJ)": -1.16}, {"member": "HfCl₄ [hafnium tetrachloride]", "r²SCAN+rVV10": -1.96, "rev-vdW-DF2": -1.54, "optB88-vdW": -1.85, "HSE06-D3(BJ)": -2.16}, {"member": "MoCl₅ [molybdenum pentachloride]", "r²SCAN+rVV10": -2.72, "rev-vdW-DF2": -1.82, "optB88-vdW": -2.17, "HSE06-D3(BJ)": -2.43}, {"member": "Ru(EtCp)₂ [bis(ethylcyclopentadienyl)ruthenium]", "r²SCAN+rVV10": -0.93, "rev-vdW-DF2": -0.77, "optB88-vdW": -1.11, "HSE06-D3(BJ)": -1.04}, {"member": "Ru(tmm)(CO)₃ [tricarbonyl(trimethylenemethane)ruthenium]", "r²SCAN+rVV10": -0.64, "rev-vdW-DF2": -0.52, "optB88-vdW": -0.8, "HSE06-D3(BJ)": -0.71}], "agreement": {"margin": 0.1, "all methods": {"on_each_member's_sign": {"agree": 5, "disagree": 0}, "on_each_pair's_order": {"agree": 9, "disagree": 0, "too_close_to_tell": 1}}, "rev-vdW-DF2 against r²SCAN+rVV10": {"on_each_member's_sign": {"agree": 5, "disagree": 0}, "on_each_pair's_order": {"agree": 9, "disagree": 0, "too_close_to_tell": 1}, "mean_difference": 0.348, "mean_absolute_difference_as_percent_of_the_mean_size": 23.9, "mean_absolute_difference_in_changes_between_members_as_percent_of_their_mean_size": 35.5}, "optB88-vdW against r²SCAN+rVV10": {"on_each_member's_sign": {"agree": 5, "disagree": 0}, "on_each_pair's_order": {"agree": 9, "disagree": 0, "too_close_to_tell": 1}, "mean_difference": 0.016, "mean_absolute_difference_as_percent_of_the_mean_size": 17.0, "mean_absolute_difference_in_changes_between_members_as_percent_of_their_mean_size": 36.0}, "HSE06-D3(BJ) against r²SCAN+rVV10": {"on_each_member's_sign": {"agree": 5, "disagree": 0}, "on_each_pair's_order": {"agree": 9, "disagree": 0, "too_close_to_tell": 1}, "mean_difference": -0.044, "mean_absolute_difference_as_percent_of_the_mean_size": 11.0, "mean_absolute_difference_in_changes_between_members_as_percent_of_their_mean_size": 20.0}}}, {"quantity": "the energy of the fastest reaction's top on the layer with one molecule missing, from the reactants, in eV", "methods_and_checks": ["Plane-wave PAW DFT on slabs in the DFT code. Learned potentials proposed the structures, r²SCAN+rVV10 converged them, and any other method is a single point on those. Energies have no zero-point terms. Each member has the fastest of its searched reactions, by transition-state theory at 250 °C and 10 Pa, so the sort can change along the series. A product can fall back until its by-product leaves, or until a further step uses it up, which is assumed to take a second. An H atom that splits off an arriving molecule on a metal is assumed not to return. The layer is one packing in a small periodic cell, on an ideal slab, and a missing molecule repeats in every cell. A real layer has a range of gaps, and boundaries and dirt, and can spread aside to make room. A co-reactant can also change it, as by hydrolysing a silane's remaining ligands. So these numbers don't say whether a real film grows. No barrier in a layer has been checked against a measurement. Forty cases on layers were searched again, from another seed and with twice the effort. In r²SCAN+rVV10, 76 bound states moved by 0.06 eV on average (5% of the binding), and three were lower by 0.2 to 0.9 eV. 126 reactions' tops moved by 0.15 eV (13% of their mean distance from the gas's level): 12 were lower by 0.2 to 1.3 eV, and 14 higher by 0.2 to 1.0. So the fastest rate at 250 °C moved over a hundredfold on 17 of 75 faces. Both searches share their potentials and their rules for sites, and can miss the same path. These are calculated steps on ideal slabs, and no forecast of whether or where a film grows, even where the methods agree. A rule that we built on such steps called 22 of 50 published cases of selective deposition rightly (44%), where always saying “no selectivity” gets 25."], "members": [{"member": "Hf(NMe₂)₄ [tetrakis(dimethylamido)hafnium]", "note": "O–H* + Hf(NMe₂)₄ → O–Hf(NMe₂)₃* + HNMe₂.", "r²SCAN+rVV10": -0.64, "rev-vdW-DF2": -0.2, "optB88-vdW": -0.64, "HSE06-D3(BJ)": -0.48}, {"member": "HfCl₄ [hafnium tetrachloride]", "note": "O–H* + HfCl₄ → O–HfCl₃* + HCl. Somewhere on its path inhibitors have moved across the face, with no barrier calculated for that.", "r²SCAN+rVV10": -0.84, "rev-vdW-DF2": -0.46, "optB88-vdW": -0.73, "HSE06-D3(BJ)": -0.89}, {"member": "MoCl₅ [molybdenum pentachloride]", "note": "O–H* + MoCl₅ → O–MoCl₄* + HCl.", "r²SCAN+rVV10": -1.75, "rev-vdW-DF2": -0.92, "optB88-vdW": -1.24, "HSE06-D3(BJ)": -1.26}, {"member": "Ru(EtCp)₂ [bis(ethylcyclopentadienyl)ruthenium]", "note": "Ru(EtCp)₂ → C₁₄H₁₇Ru* + H*, by C–H scission, and then H₂O leaves to the gas.", "rev-vdW-DF2": 0.78, "optB88-vdW": 0.44, "HSE06-D3(BJ)": 0.58}, {"member": "Ru(tmm)(CO)₃ [tricarbonyl(trimethylenemethane)ruthenium]", "note": "Ru(tmm)(CO)₃ → Ru(tmm)(CO)₂* + CO. Its top is a constrained structure, and no saddle.", "r²SCAN+rVV10": 0.83, "rev-vdW-DF2": 1.34, "optB88-vdW": 0.93, "HSE06-D3(BJ)": 1.47}]}]}